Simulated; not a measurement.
{"formula": "LiLuF4", "space_group": "I4_1/a", "property": "the elastic constants, and the bulk, shear and Young's moduli", "method": {"name": "small strains, starting from the crystal as relaxed in rVV10", "program": "VASP 6.6.1", "run_in": "rVV10", "as_run": ["VASP strained the relaxed crystal, in rVV10."], "in_general": "The cell is strained slightly along each independent direction, its atoms are relaxed, and the elastic constants are read from the stresses, in the ground state's own method and magnetic order. The moduli are Hill's means for a dense polycrystal at 0 K. They say how a perfect crystal gives at first, and nothing of when it yields or breaks. Our DFT code, VASP or ABINIT gives the forces and stresses, and our own scripts fit the constants to them. Outside our DFT code they also relax the atoms, and they correct VASP's stress for its cutoff."}, "notes": ["VASP strained the relaxed crystal, in rVV10."], "structure": {"origin_choice": 2, "cell": {"a": 5.155, "c": 10.658}, "sites": [["Li", "4a", 0, 0.25, 0.125], ["Lu", "4b", 0, 0.25, 0.625], ["F", "16f", 0.166, 0.0306, 0.7942]], "relaxed_in": "rVV10", "starting_structure": "a guess, made by putting other elements into another crystal's structure, and relaxing or resizing it with learned potentials"}, "values": {"bulk_modulus_in_GPa": 89, "shear_modulus_in_GPa": 34, "Young's_modulus_in_GPa": 90}, "notes_on_the_results": {"notes": ["Elastic constants in GPa (atoms relaxed under strains of about 1%, x along a and y in the plane of a and b): C₁₁ = 130, C₁₂ = 58.4, C₁₃ = 66.0, C₃₃ = 170, C₄₄ = 39.5, C₆₆ = 22.9, C₁₆ = 11.9.", "A polycrystal, by Hill's mean: bulk modulus 89.2 GPa, shear modulus 33.8 GPa, Young's modulus 90.0 GPa, Poisson's ratio 0.33."]}, "run_times": {"this_calculation": ["The learned potential PET-OMat, finite-difference Hessian to precondition DFT's relaxation, 5 runs (12 atoms): 9 to 11 s each on 4 vCPUs (Intel Xeon), summing to 49 s.", "VASP, rVV10 relaxation in a fixed cell for the elastic constants, 5 runs (12 atoms, 128 k-points): from 2.8 min (3 steps) to 10 min (4 steps) on 16 vCPUs, summing to 32 min.", "Together these used 8.6 vCPU-hours."]}}